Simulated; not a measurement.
{"formula": "BaY2Zn6", "space_group": "P6/mmm", "property": "plasma frequency and Fermi velocity", "method": {"name": "r²SCAN", "program": "The DFT code and BoltzTraP2 26.3.1", "known_error": "In our tests on 28 metals, its plasma frequencies missed the measured ones by 13% in the median and were mostly too high, most of all in the magnets Fe and FeSn, at 1.7 and 2.6 times the measured."}, "notes": ["BoltzTraP2 interpolated the bands from 627 irreducible k-points. The sums over the Fermi surface are at 300 K, without spin–orbit coupling. The plasma frequency is Drude's, unscreened. All electrons are taken to have one mean free path λ, which isn't calculated. Correlations that make electrons heavier are left out."], "values": {"plasma_frequency_eV": 4.13, "rms_fermi_velocity_1e5_m_per_s": 4.94, "resistivity_times_mean_free_path_1e-16_ohm_m2": 15.5, "lowest_plasma_frequency_eV": 3.86, "highest_plasma_frequency_eV": 4.62, "resistivity_times_mean_free_path_along_best_axis_1e-16_ohm_m2": 11.2, "resistivity_times_mean_free_path_along_worst_axis_1e-16_ohm_m2": 19.2}, "structure": {"cell": {"a": 7.895, "c": 3.651}, "sites": [["Ba", "1a", 0, 0, 0], ["Y", "2c", "1/3", "2/3", 0], ["Zn", "6k", 0.3443, 0, 0.5]], "relaxed_in": "r²SCAN", "starting_structure": "a guess, made by putting other elements into a known structure and scaling its cell"}, "ground_state": {"method": "r²SCAN", "program": "dft", "energy_above_hull_meV_per_atom": 104, "magnetic_order": "none"}, "notes_on_the_results": {"notes": ["The plasma frequency is 3.86 eV in the ab plane and 4.62 along c, with a root mean square of 4.13. On their own k-mesh, these sums have 0.59 states per eV and atom at the Fermi level.", "The resistivity times λ is 19.2 × 10⁻¹⁶ Ω m² in the ab plane and 11.2 along c, with a harmonic mean of 15.5."]}, "run_times": {"this_property": ["r²SCAN single point with band energies (9 atoms, 275 k-points, bands at 49 k-points): 10 s on 4 vCPUs (AMD EPYC).", "r²SCAN single point with band energies, 6 runs (9 atoms, 275 k-points): from 8 s (bands at 120 k-points) to 17 s (bands at 627 k-points) on 16 vCPUs (AMD EPYC), summing to 75 s.", "BoltzTraP2, band interpolation and Boltzmann transport, 4 runs (9 atoms): from 4 s (8 bands, 49 irreducible k-points) to 8 s (8 bands, 627 irreducible k-points) on 4 vCPUs (AMD EPYC), summing to 22 s.", "Together these used 22 vCPU-minutes."]}}